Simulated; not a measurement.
{"film": "amorphous Ga–Zn oxide (Ga:Zn = 2:1)", "defect": "an added N₂ molecule", "series": "N₂ molecules in amorphous Ga–Zn oxide (Ga:Zn = 2:1), from site to site", "method": "Plane-wave PAW DFT in our DFT code, at the one k-point (¼, ¼, ¼) and at the film's own fixed lattice. r²SCAN found the structures, with the middle of a smooth cutoff at 330 eV in the searches and then at 540 eV. HSE06, DD-PBE0 and HISS are single points at those structures, at 510 eV. DD-PBE0 has 1/ε∞ = 0.313 of exact exchange, by the film's calculated ε∞, and HISS is a double range-separated hybrid. An even number of electrons was relaxed without spin, and then tested for a lower magnetic state in r²SCAN, but not in the hybrids. \"HSE06, relaxed\" is no single point, but has each structure converged again in HSE06. At each charge DFT relaxed starting structures about the site. Where a first round of those gave a form of the wanted sort, with an even number of electrons, a learned potential proposed more. The lowest form of that sort was taken, which needn't be the lowest in the cell. Where hops were searched, it then settled, step by step, into any lower minimum that it reaches with its charge kept, either over less than 0.2 eV or, if that minimum is no hop away, by a way no higher than its lowest hop. The film wasn't annealed about it. Only whole, neutral N₂ was searched. The first starts lay within about 3.5 Å of the chosen O, and were followed wherever they relaxed to. No dispersion correction was added, which would lower a molecule's energy in the film. Its turning and rattling are treated as harmonic vibrations, which is crude in a wide void. A formation energy counts from the free molecule at rest. The edges are from a 2×2×2 mesh through Γ. Electrons that spread over more than a quarter of the atoms are the band's, and give no value. Atoms' charges and spins, lengths and harmonic wavenumbers are r²SCAN's, the last with all but the defect's own atoms held. A free energy adds the ideal gases, those atoms' modes and an O₂'s spin states, less the chosen O's three modes for each O of the film that those atoms include or replace, and no other change in the film's vibrations or edges. To see whether the glass itself had relaxed, each of r²SCAN's forms was undone and relaxed, which can miss a gain. A form one hop away wasn't, and may include one. It's the end of a hop that was recorded, and others may end lower. In, Ga and Zn count as bonded to O, F or N within 2.65, 2.35 and 2.5 Å, and to Cl within 0.35 more. Two anions are bonded within 2.1 Å, or 2.3 with Cl. A metal's count of O leaves out an added O₂. Its bond to O is broken or made if it passes that length by 0.15 Å on both sides. Coordinates are in Å from the middle of the defect's anions, or from the O that has most of a lone hole, as are a form's distances to the chosen site and to other forms. The film's change leaves out any atom that is added or taken out, with its bonds.", "film's_making": "The film is modelled by 8 cubic, periodic and stoichiometric cells of 168 atoms, with no surface and no hydrogen of their own. A learned potential cooled each from a melt, at 10 K/ps from 1,900 to 700 K, at no pressure. r²SCAN relaxed the cells to zero pressure, though a cube keeps a shear stress of about 1 GPa, and aged them: it put a vacancy (neutral, and +2) or a proton at each O, or a hydride beside each metal atom, relaxed, undid that and relaxed again, and kept any form that was over 0.04 eV lower with no O–O or metal–metal bond. A wider search can still find lower ones. A sputtered or ALD film isn't made so, and its structure may differ.", "known_errors": "At 30 sites of ten such defects in three compositions, r²SCAN's search was repeated with up to twice the starts and other random shakes. Of their 55 forms, 51 kept their energy within 0.05 eV. The other four differed by 0.3 to 0.5 eV (20 to 35% of r²SCAN's mean gap), two each way, so a search can miss a lower form. In cells four times as large, relaxed again in r²SCAN at the lower cutoff and with no new search, 55 formation energies moved by 0.13 eV, and 39 levels by 0.12 (root mean squares; both about 9% of that gap). Those of charged added O, of two holes and of two trapped electrons moved by up to 0.5. At the same structures, 16 r²SCAN levels differed in VASP by 0.04 eV, and 47 formation energies by 0.08 (root mean squares; 3 and 6% of that gap).", "lab_check": "No energy or level of this defect in an amorphous film was compared with a measurement, so those and their trends with composition are unchecked.", "cell": {"atoms": "Ga48 Zn24 O96", "side_Å": 12.94, "film's_density_g/cm³": 5.08}, "site": "cell 8, site 104, an O that was chosen beside its cell's widest void", "cell's_gap_eV": {"r²SCAN": 2.05, "HSE06": 3.3, "DD-PBE0": 4.65, "HISS": 4.25, "HSE06, relaxed": 3.33}, "charges": [{"charge": "0", "starting_structures": "27", "it_is": "an N₂ molecule", "bonds": ["N–N at 1.095 Å"], "its_anions": [{"atom": "N", "its_metals_(and_how_many_O_each_has)": "none", "Bader_charge_e": -0.03}, {"atom": "N", "its_metals_(and_how_many_O_each_has)": "Zn at 2.50 Å (4 O)", "Bader_charge_e": -0.06}], "from_the_chosen_site_Å": 2.92, "film's_change": {"furthest_move": "Zn by 0.50 Å", "bonds_made": "1 Zn–O"}, "atoms_within_3.5_Å_xyz": "N 0.03 -0.02 -0.55; N -0.03 0.02 0.55; Zn 2.68 0.22 -0.16; O -2.62 0.13 0.84; Zn -1.55 -1.10 2.17; O 2.27 0.34 1.88; Ga -2.52 1.50 -0.44; O -1.16 2.46 -1.28; O -0.64 -2.69 1.29; O 0.15 -2.39 -1.89; O 2.13 1.33 -1.77; Zn 0.83 2.77 -1.33; O 2.66 -1.66 -0.56; O -2.55 -1.15 -1.86; Ga 0.99 0.59 3.15; Ga -0.45 -3.41 -0.44; Ga -1.09 -1.48 -2.97", "its_own_atoms'_wavenumbers_cm⁻¹": [2376, 251, 217, 180, 154, 119], "formation_energy_eV": {"r²SCAN": 0.68, "HSE06": 1.08, "DD-PBE0": 1.04, "HISS": 1.02, "HSE06, relaxed": 1.08}, "to_add_for_a_free_energy_eV": {"against": "1 bar of N₂", "100 °C": 0.59}}], "note_on_the_runs": "A run of rough relaxations has up to four, with the time of all and the steps of the longest.", "run_times": ["rough r²SCAN relaxations of a search, in our DFT code, 9 runs (168 to 170 atoms): 100 to 4,471 s each on 4 vCPUs (AMD EPYC, Intel Xeon).", "relaxations with a learned potential, and not DFT (170 atoms): 6 s on one shared H100.", "r²SCAN relaxation and single point, in our DFT code, 2 runs (168 to 170 atoms): 240 to 259 s each on 8 vCPUs (AMD EPYC, Intel Xeon).", "single points in HSE06, DD-PBE0, HISS, with the search for lower states, in our DFT code, 2 runs (168 to 170 atoms): 42 s each on one H100.", "HSE06 relaxation and single point, in our DFT code, 2 runs (168 to 170 atoms): 20 to 24 s each on one H100.", "r²SCAN force constants by finite differences, in our DFT code, 2 runs (168 to 170 atoms): 207 to 748 s each on 8 vCPUs (AMD EPYC, Intel Xeon).", "the molecule N₂ in each method, with its modes, in our DFT code (2 atoms): 212 s on 8 vCPUs (Intel Xeon).", "single points in r²SCAN, HSE06, DD-PBE0, HISS, with the search for lower states, in our DFT code (168 atoms): 124 s on one H100.", "single points in HSE06, with the search for lower states, in our DFT code (168 atoms): 38 s on one H100."]}